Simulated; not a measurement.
{"material": "P2₁/m Ir₄Si₅(001) on F-43m GaAs(100)", "family": "metals on semiconductors and insulators", "design": {"substrate": "GaAs", "film": "Ir4Si5", "fit": 1}, "method": "One abrupt interface between two stoichiometric slabs in vacuum, at 0 K, with the film strained to the substrate. Indices are on the axes of each space group's standard setting. Each crystal was relaxed beforehand in r²SCAN+rVV10 in VASP. The learned potential PET-MAD ranked its faces and endings, and with D3 chose the arrangement, and but for magnetic metals and some other magnets set the film's thinning and inner displacements and each slab's far face, which DFT holds as they are. r²SCAN+rVV10 in our DFT code (PAW, 480 eV, dipole correction) relaxed up to 6 Å on each side of the interface, and the same atoms of each slab alone, for up to three pairs of endings. The values are those of the pair with the highest work of separation less the cost of its two cuts, which is the potential's less what the bare slabs gain in DFT. That pair's bare substrate is then looked up in a table, made once beforehand, of the slabs that this library's calculations relaxed for the same cut of that face. The lowest in the same cell and on the same k-mesh is taken, unless one on another mesh, or in a smaller cell that tiles this one, is clearly lower. Any with more paired anions is passed over. The table's slab is run as it stands, in this cell and on this k-mesh, and here it's 0.45 J/m² lower than the search's own. So the work of separation, the substrate's bare levels and the dipole are that slab's. The bare film is the search's own, and may not be its lowest. The field that carries the joined cell's band edges to the interface is still fitted with the search's own slab. Band edges are those of the unstrained bulk crystals in HSE06, plus any spin–orbit shift, lined up by the atoms' potentials in each slab's middle, and followed to the interface along any field there. The spin–orbit shifts of GaAs are from r²SCAN in VASP.", "check_against_measurements": {"summary": "The barriers were compared with published measurements on 249 pairs, whatever face was measured and with a pair's two barriers related by its measured gap, and were 0.45 eV off for electrons and 0.53 for holes (root mean square), with the largest misses on wide gaps. Their differences between two substrates under one metal beat predicting none, though for electrons only narrowly without the gaps of over 5 eV, but those between two metals on one substrate didn't: they were 0.44 eV off against 0.38, though 70% of those measured at 0.2 eV or more had the right sign. The works were compared with those of 62 pairs, mostly from liquid drops on ceramics or glass and then raised by 28% (the median by which the solid metals' calculated surface energies exceed their liquids' measured surface tensions), and were 0.76 J/m² too high on average, most of all on nitrides, SiC and diamond, and their differences were worse than predicting none (1.04 against 0.54 J/m²). The dipole is unchecked. Where two metals' barriers were calculated to differ by 0.65 eV or more, the measured difference was typically a third of that, so a ranking of metals is the calculation's, and may not hold in real contacts. The 25 electron barriers that were calculated at 0.6 eV or less, with 1.5 eV or more for holes, were 0.5 eV too low on average. About a fifth of the library was added after this comparison: most of its magnets, ordered alloys and semimetals, every crystal of over 24 atoms, and those with Pr, Nd or a noble gas. Eleven electron barriers with those metals, seven of them Cr's, were then 0.77 eV off, or 0.43 without Cr on BN, which was 2.2 eV too low. Three more were stopped unfinished.", "properties": {"electron barrier": {"bar": "missed, with an error in a change of substrate of 0.63 eV, against a bar of 0.40 and 1.31 for predicting no change", "least_change_taken_as_resolved": "0.65 eV"}, "hole barrier": {"bar": "missed, with an error in a change of substrate of 0.80 eV, against a bar of 0.40 and 1.71 for predicting no change", "least_change_taken_as_resolved": "0.8 eV"}}, "failed": {"a barrier's change between two metals on one substrate": "an error of 0.44 eV, against a bar of 0.40 and 0.38 for predicting no change", "work of separation": "an error in a change of 1.04 J/m², against a bar of 0.45 and 0.54 for predicting no change"}}, "known_limit": "Against measurements of liquid metals on crystals with a gap, this method's works of separation did worse than predicting no change. They are those of ideal, clean faces, and can be many times the measured ones, above all on diamond, SiC and nitrides. Our DFT code often warns that a k-mesh, which is shifted off Γ, lacks the crystal's symmetry. For 107 bulk crystals with that warning, the HSE06 gaps were within 0.1 eV of VASP's. Its effect on the slabs is untested.", "warnings": ["Nothing tests how far the two crystals would react in time, or whether this interface could be grown. Other faces, endings or oxygen contents can give very different values."], "caution": "Some of these results are doubtful; see the notes after them.", "substrate": {"formula": "GaAs", "space_group": "F-43m", "lattice_lengths_A": [5.65, 5.65, 5.65], "face": "(100)", "cells_in_the_ending": 2, "outer_planes_before_relaxing": "As, Ga₂ at 1.4 Å, As₂ at 2.8 Å", "on_the_relaxed_bare_face": "each element's outermost atom lies at a depth of 0.0 Å for As and 1.4 Å for Ga", "hse06_gap_eV": 1.31, "r2scan_rvv10_gap_without_spin_orbit_coupling_eV": 1.02, "spin_orbit_coupling_included": true, "bare_ionisation_energy_eV": null, "bare_electron_affinity_eV": null}, "film": {"formula": "Ir4Si5", "space_group": "P2_1/m", "lattice_lengths_A": [5.893, 3.611, 12.346], "face": "(001)", "cells_in_the_ending": 1, "outer_planes_before_relaxing": "Si, Ir at 0.3 Å, Ir at 1.5 Å, Si at 1.9 Å", "on_the_relaxed_bare_face": "each element's outermost atom lies at a depth of 0.0 Å for Si and 0.3 Å for Ir", "note": "The lattice lengths are the unstrained crystal's, and the bare levels the strained film's.", "bare_work_function_eV": 4.79}, "fit": "3 cells of Ir₄Si₅(001) on 4 of GaAs(100), with [100] along [001], in 63.8 Å² and 118 atoms; the film is strained by +4.3% and −4.1% in the plane and +0.0% along its normal", "values": {"electron_barrier_eV": 0.88, "hole_barrier_eV": 0.42, "work_of_separation_J_per_m2": 1.86, "shortest_distance_across_A": 2.42, "interface_dipole_eV": null}, "standard_errors": {"electron_barrier_eV": 0.05, "hole_barrier_eV": 0.05, "work_of_separation_J_per_m2": 0.04, "shortest_distance_across_A": 0.02, "interface_dipole_eV": null}, "definitions": {"electron_barrier_eV": "The substrate's conduction edge less the Fermi level.", "hole_barrier_eV": "The Fermi level less the substrate's valence edge.", "work_of_separation_J_per_m2": "The energy to part the interface into two relaxed slabs, with the film still strained.", "shortest_distance_across_A": "The shortest distance between an atom of the substrate and one of the film.", "interface_dipole_eV": "How far joining raises the film's levels against the substrate's, from where a common vacuum level puts them.", "standard_errors": "Rough allowances for tied endings or joined cells, a field in a slab, charge in r²SCAN's bands or a semimetal's gap on the k-mesh. They aren't statistical, and leave out the method's own error."}, "search": ["the learned potential PET-MAD, with D3's dispersion, relaxed 80 placings of 6 pairs of endings, and has a work of separation of 2.31 J/m² for this one, against its own bare slabs", "GaAs(100) is made neutral by a partly filled outer plane, and ends, before relaxing and in 2 cells of its face, in As, Ga₂ at 1.4 Å, As₂ at 2.8 Å", "Ir₄Si₅ ends, before relaxing and in one cell of its face, in Si, Ir at 0.3 Å, Ir at 1.5 Å, Si at 1.9 Å"], "other_endings": null, "bonding": "shortest distance across 2.42 Å (Si–Ga, the film's atom first); contacts within 1.17 times their covalent radii and 0.7 Å of both atoms' shortest: Si–Ga 3.1 per nm² at 2.42–2.56 Å, Ir–As 7.8 per nm² at 2.44–2.61 Å, Ir–Ga 3.1 per nm² at 2.50–2.66 Å", "structure": {"cell_A": [[3.995, 3.995, 0.0], [-7.99, 7.99, 0.0], [0.0, 0.0, 48.0]], "symbols": "As Ga Ga As As Ga Ga As As Ga Ga As As Ga Ga As As Ga Ga As As Ga Ga As As Ga Ga As As Ga Ga As As Ga Ga As As Ga Ga As As Ga Ga As As Ga Ga As As Ga Ga As As Ga Ga As As Ga Ga As As Ga Ga As Si Si Ir Ir Si Si Ir Ir Si Si Ir Ir Si Si Si Ir Ir Si Si Si Ir Ir Si Si Ir Ir Si Si Ir Ir Si Si Si Ir Ir Si Si Si Ir Ir Si Si Ir Ir Si Si Ir Ir Si Si Si Ir Ir Si", "substrate_atoms": 64, "positions_from_the_learned_potential_A": [[0.0, 5.97, 6.61], [-1.5, 5.99, 8.4], [1.49, 5.99, 8.4], [-2.0, 3.99, 9.72], [2.0, 3.99, 9.72], [-4.0, 4.02, 11.16], [-0.0, 3.97, 11.16], [0.0, 5.99, 12.57], [-0.0, 2.0, 12.57], [-2.0, 5.99, 13.98], [-2.0, 2.0, 13.98], [-2.0, 3.99, 15.4], [2.0, 3.99, 15.4], [0.0, 0.0, 16.81], [0.0, 3.99, 16.81], [0.0, 5.99, 18.22], [-0.0, 2.0, 18.22], [-2.0, 5.99, 19.63], [-2.0, 2.0, 19.63], [-2.0, 3.99, 21.05], [2.0, 3.99, 21.05], [0.0, 0.0, 22.46], [0.0, 3.99, 22.46], [-0.02, 6.0, 23.87], [0.0, 1.99, 23.84], [-6.01, 9.93, 25.24], [-1.99, 2.02, 25.24], [-1.99, 4.05, 26.61], [2.06, 3.96, 26.58], [-4.07, 11.87, 28.2], [0.05, 3.92, 27.93], [-1.17, 2.18, 29.43], [-3.99, 9.97, 6.61], [-5.49, 9.98, 8.4], [-2.5, 9.98, 8.4], [-5.99, 7.99, 9.72], [-2.0, 7.99, 9.72], [-0.0, 0.02, 11.16], [-4.0, 7.97, 11.16], [-3.99, 9.99, 12.57], [-3.99, 5.99, 12.57], [-5.99, 9.99, 13.98], [-5.99, 5.99, 13.98], [-5.99, 7.99, 15.4], [-2.0, 7.99, 15.4], [-3.99, 3.99, 16.81], [-3.99, 7.99, 16.81], [-3.99, 9.99, 18.22], [-3.99, 5.99, 18.22], [2.0, 2.0, 19.63], [-5.99, 5.99, 19.63], [-5.99, 7.99, 21.05], [-2.0, 7.99, 21.05], [-3.99, 3.99, 22.46], [-3.99, 7.99, 22.46], [-3.97, 9.97, 23.9], [-4.03, 6.01, 23.87], [-2.04, 6.07, 25.27], [-5.97, 5.98, 25.37], [-6.02, 8.01, 26.8], [-1.94, 7.99, 26.8], [0.16, 7.82, 28.24], [-3.97, 8.21, 28.22], [-4.08, 5.99, 29.32], [-3.95, 10.15, 41.39], [-4.54, 6.89, 40.48], [-6.7, 7.4, 39.84], [-2.93, 8.5, 39.97], [-5.09, 9.01, 38.89], [-1.78, 9.66, 38.06], [-6.26, 7.84, 37.13], [-3.36, 8.08, 37.18], [-3.86, 10.25, 36.29], [-4.56, 6.86, 35.46], [-6.75, 7.34, 34.43], [-2.97, 8.47, 34.42], [-5.16, 8.94, 33.83], [-5.68, 5.79, 32.87], [-3.52, 7.99, 32.09], [-5.86, 8.25, 31.71], [-2.12, 9.32, 30.66], [-4.45, 9.59, 30.23], [-1.28, 7.49, 41.39], [-1.88, 4.23, 40.48], [-4.04, 4.73, 39.84], [-0.26, 5.84, 39.97], [-2.42, 6.35, 38.89], [0.89, 7.0, 38.06], [-3.6, 5.18, 37.13], [-0.7, 5.41, 37.18], [-1.19, 7.58, 36.29], [-1.89, 4.2, 35.46], [-4.07, 4.68, 34.38], [-0.29, 5.8, 34.39], [-2.47, 6.29, 33.83], [-3.02, 3.08, 32.76], [-0.83, 5.22, 32.06], [-3.21, 5.57, 31.69], [0.51, 6.53, 30.49], [-1.77, 7.04, 30.42], [1.38, 4.82, 41.39], [0.78, 1.57, 40.48], [-1.38, 2.07, 39.84], [2.4, 3.18, 39.97], [0.24, 3.68, 38.89], [3.55, 4.34, 38.06], [-0.94, 2.51, 37.13], [1.97, 2.75, 37.18], [1.47, 4.92, 36.29], [0.77, 1.54, 35.46], [-1.41, 2.02, 34.4], [2.38, 3.13, 34.43], [0.2, 3.62, 33.85], [-0.32, 0.39, 32.82], [1.85, 2.6, 32.06], [-0.57, 2.82, 31.72], [3.17, 3.93, 30.56], [0.81, 4.19, 30.22]], "relaxed_positions_A": [[0.0, 5.97, 6.61], [-1.5, 5.99, 8.4], [1.49, 5.99, 8.4], [-2.0, 3.99, 9.72], [2.0, 3.99, 9.72], [-4.0, 4.02, 11.16], [-0.0, 3.97, 11.16], [0.0, 5.99, 12.57], [0.0, 2.0, 12.57], [-2.0, 5.99, 13.98], [-2.0, 2.0, 13.98], [-2.0, 3.99, 15.4], [2.0, 3.99, 15.4], [0.0, 0.0, 16.81], [0.0, 3.99, 16.81], [0.0, 5.99, 18.22], [0.0, 2.0, 18.22], [-2.0, 5.99, 19.63], [-2.0, 2.0, 19.63], [-2.0, 3.99, 21.05], [2.0, 3.99, 21.05], [0.0, 0.0, 22.46], [0.0, 3.99, 22.46], [-0.0, 6.0, 23.87], [0.03, 1.99, 23.84], [-5.97, 9.93, 25.25], [-1.96, 2.0, 25.23], [-1.95, 4.02, 26.6], [2.11, 3.96, 26.6], [-3.98, 11.91, 28.23], [0.08, 3.9, 27.93], [-1.18, 2.17, 29.42], [-3.99, 9.97, 6.61], [-5.49, 9.98, 8.4], [-2.5, 9.98, 8.4], [-5.99, 7.99, 9.72], [-2.0, 7.99, 9.72], [-0.0, 0.02, 11.16], [-4.0, 7.97, 11.16], [-3.99, 9.99, 12.57], [-3.99, 5.99, 12.57], [-5.99, 9.99, 13.98], [-5.99, 5.99, 13.98], [-5.99, 7.99, 15.4], [-2.0, 7.99, 15.4], [-3.99, 3.99, 16.81], [-3.99, 7.99, 16.81], [-3.99, 9.99, 18.22], [-3.99, 5.99, 18.22], [2.0, 2.0, 19.63], [-5.99, 5.99, 19.63], [-5.99, 7.99, 21.05], [-2.0, 7.99, 21.05], [-3.99, 3.99, 22.46], [-3.99, 7.99, 22.46], [-3.94, 9.97, 23.89], [-4.01, 6.0, 23.87], [-2.02, 6.05, 25.26], [-5.95, 6.0, 25.38], [-5.94, 8.03, 26.83], [-1.9, 7.97, 26.76], [0.18, 7.8, 28.18], [-3.84, 8.14, 28.3], [-4.15, 5.91, 29.29], [-3.98, 10.19, 41.42], [-4.58, 6.94, 40.51], [-6.74, 7.44, 39.87], [-2.96, 8.55, 40.0], [-5.12, 9.05, 38.92], [-1.82, 9.71, 38.09], [-6.3, 7.89, 37.16], [-3.4, 8.12, 37.21], [-3.89, 10.29, 36.31], [-4.59, 6.91, 35.49], [-6.81, 7.37, 34.45], [-3.03, 8.47, 34.44], [-5.22, 8.95, 33.84], [-5.76, 5.8, 32.87], [-3.56, 8.02, 32.1], [-5.93, 8.22, 31.74], [-2.21, 9.36, 30.64], [-4.57, 9.56, 30.29], [-1.32, 7.53, 41.42], [-1.92, 4.28, 40.51], [-4.08, 4.78, 39.87], [-0.3, 5.89, 40.0], [-2.46, 6.39, 38.92], [0.85, 7.04, 38.09], [-3.64, 5.22, 37.16], [-0.73, 5.46, 37.21], [-1.23, 7.63, 36.31], [-1.93, 4.25, 35.49], [-4.13, 4.71, 34.4], [-0.36, 5.81, 34.4], [-2.53, 6.3, 33.82], [-3.08, 3.09, 32.79], [-0.88, 5.25, 32.05], [-3.27, 5.6, 31.66], [0.49, 6.57, 30.53], [-1.79, 7.07, 30.4], [1.34, 4.87, 41.42], [0.75, 1.61, 40.51], [-1.41, 2.11, 39.87], [2.36, 3.22, 40.0], [0.2, 3.73, 38.92], [3.51, 4.38, 38.09], [-0.97, 2.56, 37.16], [1.93, 2.8, 37.21], [1.43, 4.97, 36.31], [0.73, 1.58, 35.49], [-1.46, 2.04, 34.43], [2.3, 3.15, 34.43], [0.13, 3.63, 33.84], [-0.39, 0.39, 32.83], [1.78, 2.61, 32.07], [-0.65, 2.82, 31.72], [3.12, 3.9, 30.57], [0.76, 4.21, 30.23]], "largest_force_eV_per_A": 0.033}, "notes_on_the_results": {"warnings": ["The slab of GaAs carries a field, by which its levels are put 0.23 eV higher at the interface than in its middle. The values are less sure for that.", "Alone, the slab of GaAs has states deep in its gap, as a face that isn't fully reconstructed does. Its bare levels, the dipole and the work may therefore be far from a real surface's, and so may the line-up where the crystals hardly bond.", "Alone, the slab of GaAs has rearranged, moving an atom of As by 4.2 Å. Its bare levels are that slab's, and the work is measured against it.", "The method joins the film to the table's slab again only where under 0.5 J/m² of work is left, so this joined cell is the search's own, and may not be the lowest. A lower one would have a higher work, and could have another line-up and dipole.", "The comparison with measurements had each search's own bare slabs and joined cell, so it doesn't test a work that is found this way.", "Another pair of endings ties with the first, in this ranking or in the potential's alone, so its values could have come first."], "why_null": "Values of bare_ionisation_energy_eV, bare_electron_affinity_eV, interface_dipole_eV and other_endings that aren't known to be sound are left out."}, "run_times": ["structure search with the learned potential PET-MAD and D3 (118 atoms): 287 s on 16 vCPUs (AMD EPYC).", "r²SCAN+rVV10 potentials and edges of a bulk crystal in our DFT code (2 atoms): 9 s on 16 vCPUs (Intel Xeon).", "HSE06 band edges of a bulk crystal in our DFT code (2 atoms): 11 s on 16 vCPUs (Intel Xeon).", "r²SCAN+rVV10 relaxation of a slab in our DFT code, 7 runs (54 to 118 atoms): 78 to 495 s each on 16 vCPUs (AMD EPYC, Intel Xeon).", "r²SCAN+rVV10 single point of a slab in our DFT code, 7 runs (54 to 118 atoms): 43 to 583 s each on 16 vCPUs (AMD EPYC, Intel Xeon).", "r²SCAN+rVV10 single point of the table's slab in our DFT code (64 atoms): 183 s on 16 vCPUs (Intel Xeon).", "HSE06 band edges of GaAs, at listed points and over the zone, in our DFT code (2 atoms): 12 s on 16 vCPUs (AMD EPYC)."]}